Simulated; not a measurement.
{"series": "A film of polar (Pca2₁) Hf₀.₅Zr₀.₅O₂ (001), 8 cation planes thick, at the polar bulk's lattice, between W(110) electrodes, polarised upwards, with one added H atom", "what_changes": "the defect's depth, from the bottom", "about": "These values are gathered from the members' own records, and the series may have further members that aren't given here. A pair of members is compared in the methods that have both. The methods disagree on it if two put it in opposite orders, each by more than any stated margin, and it's otherwise too close to tell if one is within that margin. Signs are counted likewise. A percentage is null where the mean size is within the margin. Agreement between methods doesn't show that they're right.", "quantities": [{"quantity": "the energy to make the defect, in eV, against half of H₂", "methods_and_checks": ["Each is a shorted, periodic stack at 0 K, relaxed in r²SCAN+rVV10 in VASP from one domain, with interfaces that the learned potential PET-MAD proposed. The other methods are single points on that structure. The electrodes are strained onto the film, by amounts and in cells that can differ between members. An alloy is one ordered arrangement. A stack with an electrode of pure Fe, Co or Ni has collinear spin, and any other has no spin, even if it's magnetic. A defect can trade electrons with the electrodes, and a charged one is then a sheet of charge, which can cost more than a dilute one would. These energies have no measured values to be checked against. Faces of nearly the same energy can have very different barriers, and the search can miss a lower one. Between HfO₂, Hf₀.₅Zr₀.₅O₂ and ZrO₂ on one electrode, beyond the usual shift between those films, 30% of the barriers differed by over 0.25 eV (14% of their mean), and the worst by 2.5 eV, which can reverse the change on switching. So such a difference may come from the face that was found, and not from the film or electrode."], "members": [{"member": "in the bottom electrode", "note": "There is one in 79 Å², and the atom is -3.3 Å above the bottom cation plane.", "r²SCAN+rVV10": 0.55, "PBEsol": 0.43, "LDA": 0.25, "RPBE": 0.82}, {"member": "between cation planes 1 and 2", "note": "There is one in 79 Å², and the atom is 1.4 Å above the bottom cation plane. It has doubts on large moves of the atoms near its defect.", "r²SCAN+rVV10": 0.72, "PBEsol": 0.66, "LDA": 0.59, "RPBE": 0.71}, {"member": "between cation planes 2 and 3", "note": "There is one in 79 Å², and the atom is 2.8 Å above the bottom cation plane.", "r²SCAN+rVV10": 1.12, "PBEsol": 0.93, "LDA": 0.76, "RPBE": 1.38}, {"member": "between cation planes 3 and 4", "note": "There is one in 79 Å², and the atom is 5.4 Å above the bottom cation plane.", "r²SCAN+rVV10": 1.1, "PBEsol": 0.91, "LDA": 0.74, "RPBE": 1.38}, {"member": "between cation planes 4 and 5", "note": "There is one in 79 Å², and the atom is 7.9 Å above the bottom cation plane.", "r²SCAN+rVV10": 1.03, "PBEsol": 0.85, "LDA": 0.68, "RPBE": 1.31}, {"member": "between cation planes 5 and 6", "note": "There is one in 79 Å², and the atom is 10.4 Å above the bottom cation plane.", "r²SCAN+rVV10": 0.98, "PBEsol": 0.81, "LDA": 0.63, "RPBE": 1.26}, {"member": "between cation planes 6 and 7", "note": "There is one in 79 Å², and the atom is 12.9 Å above the bottom cation plane.", "r²SCAN+rVV10": 0.9, "PBEsol": 0.72, "LDA": 0.55, "RPBE": 1.16}, {"member": "between cation planes 7 and 8", "note": "There is one in 79 Å², and the atom is 15.6 Å above the bottom cation plane.", "r²SCAN+rVV10": 0.79, "PBEsol": 0.6, "LDA": 0.45, "RPBE": 0.97}, {"member": "in the top electrode", "note": "There is one in 79 Å², and the atom is 21.1 Å above the bottom cation plane.", "r²SCAN+rVV10": 0.4, "PBEsol": 0.3, "LDA": 0.14, "RPBE": 0.71}], "agreement": {"margin": 0.05, "all methods": {"on_each_member's_sign": {"agree": 9, "disagree": 0}, "on_each_pair's_order": {"agree": 29, "disagree": 2, "too_close_to_tell": 5}}, "PBEsol against r²SCAN+rVV10": {"on_each_member's_sign": {"agree": 9, "disagree": 0}, "on_each_pair's_order": {"agree": 33, "disagree": 1, "too_close_to_tell": 2}, "mean_difference": -0.153, "mean_absolute_difference_as_percent_of_the_mean_size": 18.2, "mean_absolute_difference_in_changes_between_members_as_percent_of_their_mean_size": 17.6}, "LDA against r²SCAN+rVV10": {"on_each_member's_sign": {"agree": 9, "disagree": 0}, "on_each_pair's_order": {"agree": 31, "disagree": 1, "too_close_to_tell": 4}, "mean_difference": -0.311, "mean_absolute_difference_as_percent_of_the_mean_size": 36.9, "mean_absolute_difference_in_changes_between_members_as_percent_of_their_mean_size": 24.9}, "RPBE against r²SCAN+rVV10": {"on_each_member's_sign": {"agree": 9, "disagree": 0}, "on_each_pair's_order": {"agree": 32, "disagree": 1, "too_close_to_tell": 3}, "mean_difference": 0.234, "mean_absolute_difference_as_percent_of_the_mean_size": 28.1, "mean_absolute_difference_in_changes_between_members_as_percent_of_their_mean_size": 30.7}}}]}